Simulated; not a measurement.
{"material": "amorphous Si₈₆Ti₈Al₆ oxynitride with 12% N", "family": "silicate, aluminate and oxynitride glasses", "design": {"Al": 6, "Mg": 0, "Sr": 0, "La": 0, "Y": 0, "Sc": 0, "Ta": 0, "Ti": 8, "nitrogen": 12}, "nominal_atomic_percent": {"Si": 30.09, "Ti": 2.8, "Al": 2.1, "O": 57.22, "N": 7.8}, "method": "One small cell of this glass, which a learned potential quenched from the melt. r²SCAN in the DFT code relaxed the atoms without spin, in a cell whose volume the potential had set, and HSE06 was run on the result. A gap lies between a cell's highest filled and lowest empty levels at Γ, so tail and defect states count. The formation energy is from the elements' crystals and O₂ and N₂ molecules, with no correction. The quench is many orders of magnitude faster than any real melt's, and the glass has no hydrogen or pores, so a deposited film may be denser or lighter. This composition may crystallise, unmix or lose nitrogen when it is really melted.", "check_against_measurements": "None of these values has been checked against measurements.", "atoms_in_the_cell": {"Al": 2, "N": 6, "O": 46, "Si": 24, "Ti": 2}, "shows_crystalline_order": false, "formation_energy_ev_per_atom": -2.681, "r2scan_gap_ev": 2.425, "hse06_gap_ev": 3.681, "relaxation": {"converged": true, "steps": 5, "energy_change_ev": -0.08, "largest_force_left_ev_per_angstrom": 0.048}, "structure_from_the_learned_potential": {"cubic_cell_side_angstrom": 10.481, "positions_angstrom": {"Al": [[2.952, 9.401, 3.25], [0.095, 5.883, 3.446]], "N": [[3.126, 8.671, 1.507], [8.282, 9.036, 1.716], [7.274, 3.194, 6.781], [5.562, 7.283, 1.302], [4.08, 10.313, 4.478], [0.929, 2.013, 1.933]], "O": [[6.279, 0.882, 7.831], [8.709, 3.785, 9.003], [6.671, 5.263, 2.556], [3.433, 3.022, 9.364], [1.542, 1.302, 9.975], [2.289, 3.963, 6.42], [9.566, 0.801, 0.438], [5.342, 10.029, 1.567], [3.701, 0.518, 8.649], [1.786, 1.772, 7.465], [2.6, 5.583, 8.446], [3.102, 2.184, 3.713], [4.016, 8.937, 7.039], [1.569, 10.448, 3.423], [10.427, 6.045, 8.629], [4.876, 2.045, 0.726], [2.341, 8.844, 9.218], [7.629, 7.291, 3.414], [8.187, 6.357, 0.056], [9.033, 5.269, 4.114], [10.145, 3.254, 6.868], [7.157, 0.758, 5.425], [4.13, 5.774, 3.184], [4.957, 2.125, 5.724], [6.092, 8.749, 5.408], [10.193, 7.588, 3.114], [0.999, 4.281, 10.263], [4.948, 4.588, 7.315], [1.637, 6.096, 4.197], [5.584, 1.689, 3.197], [7.373, 5.761, 7.682], [7.673, 9.984, 9.734], [3.602, 6.068, 5.9], [1.49, 6.907, 0.098], [8.641, 9.326, 4.568], [0.895, 2.158, 4.894], [8.824, 1.298, 8.051], [6.562, 5.379, 5.214], [4.924, 4.709, 0.681], [7.953, 9.439, 7.159], [4.821, 8.833, 9.705], [2.828, 3.685, 1.406], [0.414, 4.69, 2.254], [7.297, 1.141, 1.322], [3.525, 8.015, 4.429], [0.846, 9.615, 0.767]], "Si": [[4.693, 8.701, 0.868], [5.176, 5.72, 1.941], [0.652, 0.774, 0.732], [2.618, 1.682, 8.852], [6.486, 4.748, 6.746], [1.577, 1.59, 3.506], [3.172, 6.362, 4.388], [8.763, 2.878, 7.647], [8.236, 10.449, 0.726], [4.424, 1.457, 4.317], [4.478, 9.04, 5.471], [7.511, 5.686, 3.941], [8.875, 8.457, 3.24], [6.372, 1.78, 6.444], [7.694, 0.144, 8.258], [5.749, 1.12, 1.705], [1.154, 2.801, 6.374], [1.207, 3.682, 1.333], [4.018, 3.37, 0.387], [3.743, 9.39, 8.601], [7.449, 9.65, 5.624], [1.306, 5.697, 9.476], [1.922, 8.48, 0.301], [3.358, 4.999, 7.096]], "Ti": [[8.684, 5.582, 8.946], [7.427, 7.307, 1.379]]}}, "structure_relaxed_by_dft": {"cubic_cell_side_angstrom": 10.481, "positions_angstrom": {"Al": [[2.953, 9.411, 3.254], [0.097, 5.88, 3.431]], "N": [[3.126, 8.667, 1.499], [8.279, 9.022, 1.721], [7.275, 3.194, 6.791], [5.563, 7.293, 1.275], [4.086, 10.318, 4.486], [0.936, 2.001, 1.939]], "O": [[6.285, 0.87, 7.817], [8.708, 3.804, 9.012], [6.688, 5.309, 2.529], [3.438, 3.017, 9.373], [1.545, 1.275, 9.981], [2.282, 3.979, 6.391], [9.568, 0.799, 0.427], [5.338, 10.036, 1.58], [3.691, 0.516, 8.629], [1.781, 1.794, 7.469], [2.588, 5.593, 8.432], [3.091, 2.162, 3.726], [4.018, 8.93, 7.041], [1.556, 10.432, 3.44], [10.406, 6.031, 8.618], [4.879, 2.038, 0.736], [2.341, 8.839, 9.222], [7.636, 7.292, 3.424], [8.189, 6.351, 0.085], [9.036, 5.256, 4.108], [10.147, 3.275, 6.879], [7.149, 0.754, 5.42], [4.13, 5.78, 3.159], [4.958, 2.13, 5.731], [6.101, 8.746, 5.429], [10.184, 7.582, 3.098], [0.998, 4.271, 10.253], [4.938, 4.595, 7.313], [1.648, 6.103, 4.184], [5.586, 1.696, 3.212], [7.387, 5.756, 7.671], [7.666, 9.987, 9.735], [3.618, 6.079, 5.89], [1.473, 6.896, 0.094], [8.648, 9.323, 4.584], [0.874, 2.163, 4.897], [8.814, 1.315, 8.062], [6.564, 5.364, 5.205], [4.934, 4.708, 0.668], [7.969, 9.447, 7.163], [4.823, 8.867, 9.699], [2.836, 3.69, 1.413], [0.432, 4.684, 2.247], [7.309, 1.136, 1.338], [3.538, 8.018, 4.419], [0.835, 9.592, 0.79]], "Si": [[4.692, 8.726, 0.855], [5.178, 5.728, 1.918], [0.658, 0.751, 0.743], [2.61, 1.684, 8.853], [6.487, 4.749, 6.747], [1.565, 1.571, 3.517], [3.178, 6.372, 4.37], [8.773, 2.89, 7.658], [8.24, 10.44, 0.727], [4.421, 1.463, 4.325], [4.487, 9.041, 5.473], [7.524, 5.682, 3.941], [8.87, 8.455, 3.248], [6.374, 1.776, 6.44], [7.694, 0.145, 8.257], [5.759, 1.119, 1.723], [1.146, 2.806, 6.37], [1.213, 3.673, 1.327], [4.026, 3.362, 0.395], [3.732, 9.39, 8.593], [7.455, 9.654, 5.63], [1.285, 5.689, 9.465], [1.909, 8.471, 0.295], [3.343, 5.011, 7.081]], "Ti": [[8.671, 5.593, 8.974], [7.419, 7.279, 1.404]]}}, "run_times": ["a learned potential's quench at 7 K/ps in LAMMPS, 4 melts to a run, 4 runs (400 atoms): 3,197 to 4,974 s each on 4 vCPUs (AMD EPYC).", "a learned potential's quench of 6 small cells in LAMMPS (80 atoms): 211 s on 4 vCPUs (AMD EPYC).", "r²SCAN relaxation, 6 runs (80 to 83 atoms): 36 to 192 s each on 16 vCPUs (AMD EPYC).", "r²SCAN single point, 6 runs (80 to 83 atoms): 9 to 12 s each on 16 vCPUs (AMD EPYC).", "HSE06 single point, 6 runs (80 to 83 atoms): 24 to 26 s each on 16 vCPUs (AMD EPYC, Intel Xeon)."]}